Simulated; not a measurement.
{"title": "Ordered monolayers of R–PO(OH)₂ (R = phenyl) on bare monoclinic HfO₂(001)", "method": "Plane-wave PAW DFT in VASP 6.6.1, at 0 K with no vibrations. rev-vdW-DF2 relaxed the structures, and r²SCAN+rVV10, optB88-vdW and BEEF-vdW are single points on those. The three vdW-DFs use VASP's recommended PAW datasets at 500 eV, and r²SCAN+rVV10 harder ones at 600 eV. The single points have real-space projectors, a dipole correction and on a metal a finer mesh of k-points than the relaxations. Smearing is Gaussian, of 0.15 eV on a metal and otherwise 0.03, and energies are extrapolated to none. At each density, rigid molecules with extended chains were packed from random starts, the learned potential PET-MAD-S with D3 relaxed and varied the best of those, and DFT relaxed the lowest few. The free molecule is the lowest of up to four conformers, with its chain extended. A second search on the potential began from the lowest arrangements of the heads and their protons that it had found with ethyl tails.", "known_errors": "This kind of calculation missed our marks against measured monolayers, each of which was compared at its measured density, or else at the one with the lowest energy per molecule. For 33 layers the change of work function was off by 0.5 to 0.6 eV (69 to 87%, by the functional), mostly too negative, which is about as poor as guessing one value. Only 8 of those were measured from a clean face, and there rev-vdW-DF2 was off by 0.4 eV (56%). The tilts of 22 were off by 23° (109%), mostly too large. The thicknesses of 13 were off by 18%, and the densities of 18 by 19%, both mostly too small. The energies are unchecked. A second, harder search of 55 random layers found a packing over 0.1 eV lower for 3 of them, by up to 0.3 eV (16%). It moved their changes of work function, which depend strongly on the packing, by about 0.14 eV (12%) on average, and by up to 1.6 eV. Finer k-points moved 16 layers' energies by at most 0.02 eV (0.3% on average). The layer is a perfect crystal with at most three molecules in its cell, on a flat face. So small a cell can space the heads unevenly, which overstates a layer's crowding. A real layer has disordered chains, domains and pinholes, and may rebuild the face, as thiolates do on Cu, Ag and Au by binding adatoms. The search started from the stated form of the head, with acidic protons free to move, so another form may be lower. No barrier to forming the layer, or to its falling apart, was calculated. The energies leave out the entropy that a gas loses on binding, and any solvent, so they don't by themselves say which density forms. ", "face": {"name": "bare monoclinic HfO₂(001)", "made": "The slab was cut from the bulk crystal, with 4 trilayers, of which the lowest is held. Its back is bare and relaxed. It keeps the lattice constants of r²SCAN+rVV10, and was relaxed again in each layer's own cell.", "reference": "In some cells the clean face takes another form, which in rev-vdW-DF2 lowers its energy by 0.26 eV per nm², and changes its work function by +0.32 eV. The energies and changes of work function all count from that form, whose gain per area and vacuum level are from runs in one such cell."}, "molecule": {"formula": "C₆H₇O₃P", "smiles": "OP(=O)(O)c1ccccc1", "R": "phenyl"}, "equation": "R–PO(OH)₂ → RPO₃H* + H*", "notation": "* marks what is on the face, and a negative energy is downhill from the clean face and the gas. The H* is on one of the face's anions. A tilt is from the face's normal, and the thickness runs from the clean face's highest atom to each molecule's highest, both other than H, and is averaged over the cell's molecules. The change of work function is that of the vacuum level over the face, against that under the slab. It leaves out band bending.", "layers": [{"molecules_per_nm²": 3.79, "area_per_molecule_Å²": 26.4, "molecules_in_the_cell": 2, "k_points": "3×3", "energy_of_the_equation_per_molecule_eV": {"rev-vdW-DF2": -3.6, "r²SCAN+rVV10": -3.99, "optB88-vdW": -3.91, "BEEF-vdW": -2.71}, "energy_per_area_in_rev-vdW-DF2_eV_per_nm²": -13.6, "change_of_work_function_eV": {"rev-vdW-DF2": -2.09, "r²SCAN+rVV10": -2.12, "optB88-vdW": -2.1, "BEEF-vdW": -2.05}, "tilt_of_each_tail_degrees": [39, 38], "thickness_Å": 5.2, "each_molecule's_bonds_to_the_face_Å": ["O–Hf 2.16, O–Hf 2.25, O–Hf 2.47", "O–Hf 2.16, O–Hf 2.25, O–Hf 2.47"], "packings_relaxed_with_the_potential": 478, "DFT's_other_packings_above_it_eV_per_molecule": [0.0, 0.18, 0.47], "notes_on_the_results": {"doubts": ["One of the face's O has moved by 0.8 Å under the layer, and the values include that change of the face."]}}, {"molecules_per_nm²": 2.53, "area_per_molecule_Å²": 39.6, "molecules_in_the_cell": 2, "k_points": "2×3", "energy_of_the_equation_per_molecule_eV": {"rev-vdW-DF2": -3.93, "r²SCAN+rVV10": -4.44, "optB88-vdW": -4.18, "BEEF-vdW": -3.07}, "energy_per_area_in_rev-vdW-DF2_eV_per_nm²": -9.9, "change_of_work_function_eV": {"rev-vdW-DF2": -2.65, "r²SCAN+rVV10": -2.67, "optB88-vdW": -2.66, "BEEF-vdW": -2.57}, "tilt_of_each_tail_degrees": [19, 27], "thickness_Å": 5.3, "each_molecule's_bonds_to_the_face_Å": ["O–Hf 2.12, O–Hf 2.16, O–Hf 2.33, O–Hf 2.35", "O–Hf 2.19, O–Hf 2.22, O–Hf 2.28, O–Hf 2.30"], "packings_relaxed_with_the_potential": 446, "DFT's_other_packings_above_it_eV_per_molecule": [0.04, 0.09, 0.48], "notes_on_the_results": {"doubts": ["Protons moved as it relaxed. In each cell the molecules have given 4 to the face, where by the equation they give 2. The values are of the relaxed structure.", "One of the face's O has moved by 2.7 Å under the layer, and the values include that change of the face."]}}], "between_the_densities": {"molecules_per_nm²_with_the_lowest_energy_per_molecule": {"rev-vdW-DF2": 2.53, "r²SCAN+rVV10": 2.53, "optB88-vdW": 2.53, "BEEF-vdW": 2.53}, "one_density_is_within_0.05_eV_of_the_lowest_in_every_method": true, "energy_of_each_added_molecule_eV": {"from 2.53 to 3.79 per nm²": {"rev-vdW-DF2": -2.9, "r²SCAN+rVV10": -3.1, "optB88-vdW": -3.4, "BEEF-vdW": -2.0}}, "note": "An added molecule's energy is a small difference between two layers, which magnifies their errors several times."}, "structure_of_one_layer": {"molecules_per_nm²": 3.79, "cell_Å": [[-5.089, 5.184, 0.0], [-5.089, -5.184, 0.0], [0.0, 0.0, 36.0]], "atoms_Å": ["O -6.14 -1.50 1.00 held", "O -3.80 1.03 1.26 held", "Hf -7.37 -0.23 1.89 held", "Hf -4.98 2.40 2.10 held", "O -8.63 -1.51 2.67 held", "O -1.46 1.30 3.00 held", "O -6.24 -1.22 3.57", "O -4.22 1.60 4.00", "Hf -7.70 -2.38 4.47", "Hf -0.34 0.22 4.83", "O -8.93 -1.01 5.29", "O -1.91 1.30 5.74", "O -6.57 -1.34 6.16", "O -4.65 0.97 6.68", "Hf -8.10 -0.23 7.11", "Hf -5.87 -2.81 7.47", "O -4.24 3.56 7.93", "O -2.33 1.32 8.37", "O -6.99 -1.23 8.80", "O -5.10 -3.60 9.32", "Hf -3.43 2.74 9.73", "Hf -1.13 0.16 10.16", "O -4.59 4.19 10.61", "O -2.96 0.98 10.84", "O -6.14 3.69 1.00 held", "O -8.89 1.03 1.26 held", "Hf -2.28 -0.23 1.89 held", "Hf -4.98 -2.79 2.10 held", "O -3.54 -1.51 2.67 held", "O -6.55 1.30 3.00 held", "O -6.24 3.96 3.57", "O -4.22 -3.58 4.00", "Hf -2.61 -2.38 4.47", "Hf -5.43 0.22 4.83", "O -3.84 -1.01 5.29", "O -7.00 1.30 5.74", "O -1.48 -1.34 6.16", "O -4.65 -4.22 6.68", "Hf -3.01 -0.23 7.11", "Hf -5.87 2.37 7.47", "O -4.24 -1.63 7.93", "O -7.42 1.32 8.37", "O -1.90 -1.23 8.80", "O -5.10 1.59 9.32", "Hf -3.43 -2.45 9.74", "Hf -6.22 0.16 10.16", "O -4.59 -0.99 10.61", "O -8.05 0.97 10.84", "O -5.77 1.27 11.96", "P -6.37 2.58 12.49", "O -7.13 3.40 11.38", "O -5.24 3.53 13.04", "C -7.41 2.28 13.92", "C -7.39 3.18 14.99", "C -8.23 2.98 16.09", "C -9.10 1.88 16.11", "C -9.11 0.98 15.05", "C -8.25 1.16 13.96", "H -4.77 3.92 12.22", "H -6.73 4.05 14.97", "H -8.22 3.69 16.92", "H -9.78 1.74 16.96", "H -9.78 0.12 15.05", "H -8.26 0.46 13.13", "O -5.77 -3.91 11.96", "P -6.37 -2.61 12.49", "O -7.13 -1.78 11.37", "O -5.24 -1.65 13.04", "C -7.41 -2.90 13.92", "C -8.25 -4.02 13.97", "C -9.10 -4.21 15.05", "C -9.10 -3.30 16.11", "C -8.23 -2.20 16.08", "C -7.40 -2.00 14.99", "H -4.77 -1.27 12.22", "H -8.25 -4.74 13.14", "H -9.77 -5.08 15.06", "H -9.77 -3.45 16.96", "H -8.22 -1.49 16.91", "H -6.74 -1.13 14.96", "H -3.65 0.24 10.83", "H -8.74 0.24 10.83"]}, "run_times": ["rev-vdW-DF2 relaxation of a molecule in VASP, with the learned potential PET-MAD-S choosing the steps, 2 runs (17 atoms): 363 to 450 s each on 32 vCPUs (AMD EPYC, Intel Xeon).", "single points of a molecule in VASP, in rev-vdW-DF2, optB88-vdW, BEEF-vdW (17 atoms): 207 s on 32 vCPUs (Intel Xeon).", "single points of a molecule in VASP, in r²SCAN+rVV10 (17 atoms): 248 s on 32 vCPUs (AMD EPYC).", "search over packings with the learned potential PET-MAD-S and D3, 22 runs (74 to 106 atoms): 366 to 1,686 s each on 32 vCPUs (AMD EPYC, Intel Xeon).", "rev-vdW-DF2 relaxation in VASP, with the learned potential PET-MAD-S choosing the steps, 10 runs (72 to 106 atoms): 347 to 2,527 s each on 32 vCPUs (AMD EPYC, Intel Xeon).", "rev-vdW-DF2 relaxation in VASP, with the learned potential PET-MAD-S choosing the steps, 4 runs (48 atoms): 321 to 1,167 s each on 16 vCPUs (AMD EPYC).", "single points in VASP, in rev-vdW-DF2, optB88-vdW, BEEF-vdW, 3 runs (72 to 106 atoms): 678 to 1,434 s each on 32 vCPUs (AMD EPYC, Intel Xeon).", "single points in VASP, in r²SCAN+rVV10, 4 runs (48 to 106 atoms): 846 to 1,628 s each on 32 vCPUs (AMD EPYC, Intel Xeon).", "single points in VASP, in rev-vdW-DF2, with spin, 2 runs (82 to 106 atoms): 411 to 755 s each on 32 vCPUs (AMD EPYC).", "single points in VASP, in rev-vdW-DF2, optB88-vdW, BEEF-vdW (48 atoms): 1,953 s on 16 vCPUs (AMD EPYC)."]}